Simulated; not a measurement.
{"formula": "TaPt9Ga2", "space_group": "P4/mmm", "property": "Bader charges", "method": {"name": "r²SCAN, with Bader's analysis of the density", "program": "our DFT code", "known_error": "In our tests on over 100 crystals, our DFT code's and VASP's mean charges of an element differed by 0.01 e in the median, and by about 0.3 e at most, in perchlorates, where our DFT code's match a calculation with all the electrons."}, "notes": ["Sites are numbered by element in the order of the structure's list, and are given only where an element's atoms differ by 0.05 e or more.", "A Bader charge is not an oxidation state: in a salt it's usually smaller, and in an alloy it also counts how the atoms share the space.", "Our own script averages the atoms' charges, and gives any maximum of the density on a bond between two like atoms of a non-metal or metalloid to those atoms.", "Electrons between the atoms, as in an electride, count as an atom's unless the density has a maximum there.", "The values leave out spin–orbit coupling."], "structure": {"cell": {"a": 3.94, "c": 11.75}, "sites": [["Ta", "1a", 0, 0, 0], ["Pt", "1c", 0.5, 0.5, 0], ["Pt", "2e", 0, 0.5, 0.5], ["Pt", "2h", 0.5, 0.5, 0.3322], ["Pt", "4i", 0, 0.5, 0.1643], ["Ga", "2g", 0, 0, 0.3422]], "relaxed_in": "r²SCAN", "starting_structure": "a guess, made by putting other elements into another crystal's structure, and relaxing or resizing it with learned potentials"}, "values": {"mean_charges_e": {"Ta": 1.9, "Pt": -0.42, "Ga": 0.96}, "charges_of_unlike_sites_e": {"Pt1": -0.54, "Pt2": -0.38, "Pt3": -0.36, "Pt4": -0.45}, "mean_basin_volumes_Å3": {"Ta": 11.3, "Pt": 16.6, "Ga": 10.6}}, "ground_state": {"method": "r²SCAN", "program": "our DFT code", "energy_above_hull_meV_per_atom": 0, "magnetic_order": "none"}, "run_times": {"this_property": ["Our DFT code, r²SCAN single point with Bader charges (12 atoms, 486 k-points): 34 s on 4 vCPUs (AMD EPYC)."]}}